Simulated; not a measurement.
{"formula": "La2O2(CN2)", "space_group": "P6_3/mmc", "property": "Bader charges", "method": {"name": "r²SCAN, with Bader's analysis of the density", "program": "our DFT code", "known_error": "In our tests on over 100 crystals, our DFT code's and VASP's mean charges of an element differed by 0.01 e in the median, and by about 0.3 e at most, in perchlorates, where our DFT code's match a calculation with all the electrons."}, "notes": ["A Bader charge is not an oxidation state: in a salt it's usually smaller, and in an alloy it also counts how the atoms share the space.", "Our own script averages the atoms' charges, and gives any maximum of the density on a bond between two like atoms of a non-metal or metalloid to those atoms.", "The remaining notes are on the crystal's structure and ground state.", "The gap in r²SCAN is typically 20 to 30% too narrow, by our tests."], "values": {"mean_charges_e": {"La": 2.14, "C": 1.71, "O": -1.36, "N": -1.63}, "mean_basin_volumes_Å3": {"La": 19.5, "C": 8.4, "O": 15.0, "N": 19.4}}, "structure": {"cell": {"a": 3.997, "c": 16.827}, "sites": [["La", "4f", "1/3", "2/3", 0.0913], ["C", "2b", 0, 0, 0.25], ["O", "4f", "1/3", "2/3", 0.5517], ["N", "4e", 0, 0, 0.177]], "relaxed_in": "r²SCAN", "starting_structure": "a guess, made by putting other elements into another crystal's structure, and relaxing or resizing it with learned potentials"}, "ground_state": {"method": "r²SCAN", "program": "our DFT code", "energy_above_hull_meV_per_atom": 0, "magnetic_order": "none"}, "run_times": {"this_property": ["Our DFT code, r²SCAN single point with Bader charges (14 atoms, 300 k-points): 17 s on 4 vCPUs (AMD EPYC)."]}}